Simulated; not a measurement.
{"series": "Pairs of N on a site of O with a defect on a site of O in α-Al2O3, at the charge +2", "what_changes": "the partner", "about": "These values are gathered from the members' own records, and the series may have further members that aren't given here. A pair of members is compared in the methods that have both. The methods disagree on it if two put it in opposite orders, each by more than any stated margin, and it's otherwise too close to tell if one is within that margin. Signs are counted likewise. A percentage is null where the mean size is within the margin. Agreement between methods doesn't show that they're right.", "quantities": [{"quantity": "the relaxation volume with the Fermi level tied to the conduction band's edge, in Å³", "methods_and_checks": ["Plane-wave PAW DFT, from supercells' stresses, with each method on its own lattice. Against measurements, and as a share of their mean size, HSE06 missed the volumes of 12 dopants in Si, Ge, GaAs and diamond by 20% on average, the pressure shifts of 16 levels in Si, Ge, GaAs and InP by 19%, and the traceless dipoles of 6 defects in Si and diamond by 26%, with every clear sign right. Most of those levels' shifts are largely the band's own. No other host was checked, and so no oxide or nitride."], "members": [{"member": "Cl on a site of O", "HSE06": 30.9, "DD-r²SCAN": 30.3, "r²SCAN": 30.7}, {"member": "F on a site of O", "note": "In the search this pair lay above its separated parts at every Fermi level, so it isn't bound, and would last only while they can't move.", "HSE06": 22.7, "DD-r²SCAN": 21.9, "r²SCAN": 22.3}, {"member": "N on a site of O", "HSE06": 24.7, "DD-r²SCAN": 24.1, "r²SCAN": 24.2}], "agreement": {"margin": 0.7, "all methods": {"on_each_member's_sign": {"agree": 3, "disagree": 0}, "on_each_pair's_order": {"agree": 3, "disagree": 0}}, "DD-r²SCAN against HSE06": {"on_each_member's_sign": {"agree": 3, "disagree": 0}, "on_each_pair's_order": {"agree": 3, "disagree": 0}, "mean_difference": -0.667, "mean_absolute_difference_as_percent_of_the_mean_size": 2.6, "mean_absolute_difference_in_changes_between_members_as_percent_of_their_mean_size": 2.4}, "r²SCAN against HSE06": {"on_each_member's_sign": {"agree": 3, "disagree": 0}, "on_each_pair's_order": {"agree": 3, "disagree": 0}, "mean_difference": -0.367, "mean_absolute_difference_as_percent_of_the_mean_size": 1.4, "mean_absolute_difference_in_changes_between_members_as_percent_of_their_mean_size": 3.7}}}]}